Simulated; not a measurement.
{"formula": "FrLuO2", "space_group": "P6_3/mmc", "property": "relaxed structure and formation energy", "method": {"name": "r²SCAN", "program": "dft", "known_error": "On oxides and halides in our tests, it missed measured formation enthalpies by 0.07 eV per atom and volumes by 1% on average."}, "notes": ["A learned potential took the relaxation's first steps, and DFT finished it. No distortion of lower symmetry was looked for, except any that an order of spins or orbitals brings, so the crystal may be unstable against one.", "The values with spin–orbit coupling rest on a further run, with no atom moved. All the others leave it out.", "The hull is built from a list of measured and predicted phases of these elements, in the same method. Most of those were relaxed by a learned potential and then loosely by DFT, which in a few left the potential's cell as it was.", "Nearly all the compounds of Fr from which the hull is built are copies of like elements' compounds, so a missing competing phase is likelier than usual.", "Francium has no stable isotope, so this crystal is radioactive.", "The gap in r²SCAN is typically 20 to 30% too narrow, by our tests."], "values": {"formation_energy_eV_per_atom": -2.746, "energy_above_hull_meV_per_atom": 63, "band_gap_eV": 2.92, "gap_is_direct": false, "least_direct_gap_eV": 3.32, "density_g_per_cm3": 9.67, "volume_Å3_per_atom": 18.45, "magnetic_order": "none", "formation_energy_with_spin_orbit_eV_per_atom": -2.749, "band_gap_with_spin_orbit_eV": 2.86, "least_direct_gap_with_spin_orbit_eV": 3.26, "dimensions_of_bonding": 3, "is_polar": false, "nearest_neighbours_Å": {"Lu–O": 2.3, "Fr–O": 3.12}, "neighbours": {"Fr": "6 O at 3.12 Å [distorted FrO₆ trigonal prism]", "Lu": "6 O at 2.30 Å [LuO₆ octahedron, angles 81 to 99°]", "O": "3 Lu at 2.30 Å and 3 Fr at 3.12 Å"}, "shortest_distances_of_other_pairs_Å": {"Fr–Fr": 3.51, "Lu–Lu": 3.51}, "lowest_mixture_of_other_formulas": [{"formula": "FrLu3O5", "space_group": "Pnma", "share_of_atoms": 0.75, "formation_energy_eV_per_atom": -3.393, "structure_is_by_analogy": true}, {"formula": "Fr2O", "space_group": "R-3m", "share_of_atoms": 0.25, "formation_energy_eV_per_atom": -1.058, "structure_is_by_analogy": true}], "energy_above_that_mixture_meV_per_atom": 63}, "structure": {"cell": {"a": 3.509, "c": 13.84}, "sites": [["Fr", "2c", "1/3", "2/3", 0.25], ["Lu", "2a", 0, 0, 0], ["O", "4f", "1/3", "2/3", 0.5786]], "relaxed_in": "r²SCAN", "before_relaxation": {"source": "a guess, made by putting other elements into another crystal's structure, with its cell estimated from like compounds, by learned potentials and a fit to DFT's volumes", "space_group": "P6_3/mmc", "cell": {"a": 3.515, "c": 13.736}, "sites": [["Fr", "2c", "1/3", "2/3", 0.25], ["Lu", "2a", 0, 0, 0], ["O", "4f", "1/3", "2/3", 0.5814]]}}, "notes_on_the_results": {"notes": ["Through its 6 O, Lu shares edges with 6 Lu. That count leaves out Fr.", "The formation energy is relative to bcc Fr (a calculated form, as the solid has never been made), hcp Lu (ferromagnetic in r²SCAN, unlike the real metal; the moments lower that metal by about 25 meV per Lu atom) and O₂ molecules.", "An estimate puts this formula's other structure higher. It rests on a stored DFT result in the DFT code's r²SCAN.", "The relaxed crystal is itself among the listed phases, one built by analogy with a form of CsTmO₂.", "No moments survive from a start with parallel spins.", "The band gap is indirect, from Γ to M. The least direct gap lies at M."]}, "run_times": {"relaxation_and_ground_state": ["The learned potential PET-MAD, first guess at the structure, which DFT may not use (8 atoms): 11 s on 4 vCPUs (AMD EPYC).", "r²SCAN single point, 3 runs (8 atoms): from 5 s (72 k-points) to 11 s (98 k-points, spin-polarised) on 4 vCPUs, summing to 22 s.", "r²SCAN relaxation (8 atoms, 98 k-points, 5 steps): 17 s on 4 vCPUs (AMD EPYC).", "r²SCAN single point with band energies, 2 runs (8 atoms, 98 k-points): 5 s (bands at 8 k-points) and 7 s (bands at 53 k-points) on 4 vCPUs (AMD EPYC).", "r²SCAN+SOC single point with band energies (8 atoms, 72 k-points, bands at 9 k-points): 35 s on 4 vCPUs (Intel Xeon).", "Together these used 6.5 vCPU-minutes."]}}